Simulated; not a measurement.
{"series": "Pairs of Ga on a site of Zn with a defect on a site of Zn in wurtzite ZnO, at the charge 0", "what_changes": "the partner", "about": "These values are gathered from the members' own records, and the series may have further members that aren't given here. A pair of members is compared in the methods that have both. The methods disagree on it if two put it in opposite orders, each by more than any stated margin, and it's otherwise too close to tell if one is within that margin. Signs are counted likewise. A percentage is null where the mean size is within the margin. Agreement between methods doesn't show that they're right.", "quantities": [{"quantity": "the relaxation volume, in Å³", "methods_and_checks": ["Plane-wave PAW DFT, from supercells' stresses, with each method on its own lattice. Against measurements, and as a share of their mean size, HSE06 missed the volumes of 12 dopants in Si, Ge, GaAs and diamond by 20% on average, the pressure shifts of 16 levels in Si, Ge, GaAs and InP by 19%, and the traceless dipoles of 6 defects in Si and diamond by 26%, with every clear sign right. Most of those levels' shifts are largely the band's own. No other host was checked, and so no oxide or nitride."], "members": [{"member": "Ag on a site of Zn", "HSE06": 7.2, "DD-r²SCAN": 6.9, "r²SCAN": 7.0}, {"member": "Cu on a site of Zn", "HSE06": 1.2, "DD-r²SCAN": 0.8, "HSEsol": 0.8}, {"member": "Li on a site of Zn", "HSE06": -3.8, "DD-r²SCAN": -3.8, "r²SCAN": -3.7}, {"member": "Na on a site of Zn", "HSE06": 4.4, "DD-r²SCAN": 4.1, "r²SCAN": 4.4}, {"member": "a vacancy of Zn", "HSE06": 1.7, "DD-r²SCAN": 1.3, "HSEsol": 0.9}], "agreement": {"margin": 0.7, "all methods": {"on_each_member's_sign": {"agree": 5, "disagree": 0}, "on_each_pair's_order": {"agree": 9, "disagree": 0, "too_close_to_tell": 1}}, "DD-r²SCAN against HSE06": {"on_each_member's_sign": {"agree": 5, "disagree": 0}, "on_each_pair's_order": {"agree": 9, "disagree": 0, "too_close_to_tell": 1}, "mean_difference": -0.28, "mean_absolute_difference_as_percent_of_the_mean_size": 7.7, "mean_absolute_difference_in_changes_between_members_as_percent_of_their_mean_size": 3.6}, "r²SCAN against HSE06": {"on_each_member's_sign": {"agree": 3, "disagree": 0}, "on_each_pair's_order": {"agree": 3, "disagree": 0}, "mean_difference": -0.0333, "mean_absolute_difference_as_percent_of_the_mean_size": 1.9, "mean_absolute_difference_in_changes_between_members_as_percent_of_their_mean_size": 2.7}, "HSEsol against HSE06": {"on_each_member's_sign": {"agree": 2, "disagree": 0}, "on_each_pair's_order": {"agree": 0, "disagree": 0, "too_close_to_tell": 1}, "mean_difference": -0.6, "mean_absolute_difference_as_percent_of_the_mean_size": 41.4, "mean_absolute_difference_in_changes_between_members_as_percent_of_their_mean_size": null}}}]}